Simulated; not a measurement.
{"property": "local vibrational modes of a defect", "host": "4H-SiC", "formula": "SiC", "defect": "C on a site of Si paired with Ti on a site of Si", "symbol": "C_Si–Ti_Si", "charge": "-1", "space_group_of_the_host": "P6_3mc", "series": ["Local modes of C on a site of Si paired with another defect, in 4H-SiC", "Local modes of C_Si–Ti_Si in 4H-SiC, by charge", "Local modes of C_Si–Ti_Si(-1) across hosts"], "method": "Every value is calculated by DFT, and not measured, in the plane-wave PAW program VASP 6.6.1, and is in the meta-GGA r²SCAN unless it's under another method's name. The cell has 160 sites, on the lattice of r²SCAN in our DFT code, with one mean-value k-point, a cutoff of 500 eV and the PAW files C_GW_new, Si and Ti_sv_GW. Its charge has a uniform background, and its forces no correction for that. Each run began with a rough one in PBEsol, from neutral atoms, whose mismatch in charge can set off a BRMIX warning there. The form and spin that it starts from were the lowest at this charge in HSE06, in a search of many sites, shapes and spins in our DFT code, on an earlier build, in which this charge is stable for some Fermi levels. That leaves out states whose carrier spreads into the host's bands. Such a search misses a lower form in about 4% of cases. r²SCAN relaxed that start, and moved the light atom (C#1) by ±0.02 Å along three axes. The other force constants began as the perfect supercell's in r²SCAN, with guessed springs for new bonds. Those that a local mode needs were then calculated, by further moves along it, until at least 95% of it lay along calculated moves. That analysis is by our own code. To compare methods, r²SCAN, the screened hybrid HSE06 and the GGAs PBEsol and RPBE were each set to relax the defect in a cell of 96 sites with one k-point, and to move it there along the highest of those modes, up to three (only the highest of a degenerate set), allowing for a small change in their shape. All keep that one lattice. Each method's own would change its values. There is no dispersion term, spin–orbit coupling, temperature or zero-point expansion of the lattice.", "lab_check": "For modes of heavier atoms, r²SCAN passed a check against 45 measured lines in semiconductors, with none in an oxide. It found no mode for one. Its harmonic values of the rest were 2.0% off on average and 9% at worst, and its changes between defects in one host were 8% off, with the right sign in 269 of the 270 that were over 3%. HSE06 was about 2% off, and PBEsol and RPBE 3 to 4% too low. Over both H and heavier atoms, 45 isotope shifts were 4.6% off. Most of the measured lines were read in abstracts, reviews and tables, and no mode in a gap of the host's bands was among them.", "known_error": "Most defects' modes in such crystals differ by under 3% between this cell and a smaller one. But among those for which the smaller was given up, as here, they differed by up to 15%, and no cell larger than this one was tried. Harder PAW files at 950 eV changed 115 defects' modes by 0.5% on average and 7% at most. Moving every atom changed three defects' by at most 0.2%. A mode near a band's edge can count as local in one cell and not in another, and one can be missed if it's weakly localised, above all in a gap, or if it lies mostly on a displaced neighbour. Under 1,000 cm⁻¹ HSE06's values, which come from its forces, are now and then rough. ", "definitions": "A local mode here lies outside the perfect crystal's phonon bands (over 1% above their top, or in a gap and 2.5% clear of them), and has at least 30% of its kinetic energy on the light atoms and their neighbours. The defect's other atoms may have modes of their own, which are given apart, and only where they were calculated and lie over 2% above the bands. The point group is that of the atoms within about 3 Å of the defect, to 0.05 Å. Modes that it makes degenerate are given as one, at their mean, since the cell's shape and its k-points can split them, and can lower the point group too. Wavenumbers are harmonic unless they're called anharmonic, and are for each element's commonest isotope. Whether a mode shows in infrared absorption or Raman scattering isn't calculated. A light atom's force constants and own wavenumbers are with every other atom held, along its three principal axes, and aren't lines of a spectrum. Its quartiles are those of the wavenumbers among which its kinetic energy along that axis is shared once all atoms move. Inside the host's bands these are rough, since they rest mostly on the perfect crystal's force constants, and are no sharp lines. A small v is a vacancy.", "notes": ["A smaller cell, of 96 sites, was tried first and given up. A light atom's bond came out 1.1% off the search's.", "HSE06 has no value for a mode that may mix strongly with others in that method, or that it found unstable.", "PBEsol has no value for a mode that may mix strongly with others in that method, or that it found unstable."], "structure_in_r²SCAN": {"shape": "One C lies on a 4-fold site of Si, with 4 C at 1.60 to 1.70 Å. One Ti lies on a 4-fold site of Si, with 4 C at 2.05 to 2.09 Å. Those two atoms are 3.10 Å apart.", "point_group": "C1", "atoms_Å": {"C#1": "0.000 0.000 0.000", "C#2": "1.254 0.813 -0.579", "C#3": "-1.365 0.774 -0.549", "C#4": "0.043 -0.014 1.690", "C#5": "0.049 -1.602 -0.557", "Ti#6": "3.096 0.018 -0.132", "C#7": "3.147 0.001 1.956", "C#8": "1.583 -4.455 -0.617", "C#9": "3.156 -1.950 -0.684", "C#10": "4.846 0.944 -0.672"}, "largest_force_left_eV/Å": 0.009}, "electrons_in_r²SCAN": {"net_spin_μB": 1, "moments_in_the_atoms'_spheres_μB": {"Ti#6": 0.56}, "least_gap_within_one_spin_at_the_k_point_eV": 0.56, "energies_of_other_net_spins_above_it_unrelaxed_with_96_sites_and_one_k_point_eV": {"3 μB": 2.8}}, "top_of_the_host's_phonon_bands_in_r²SCAN": "956 cm⁻¹, from the force constants of a perfect cell of 160 sites. Those lack the long-range field of the longest longitudinal optical waves, which may lie higher, or in a gap. Without that field a gap among the optical bands can also close, and a mode in it then isn't listed.", "local_modes": [{"r²SCAN_wavenumber_cm⁻¹": 716, "degeneracy": 1, "lies": "in the gap between the host's phonon bands, from 627 to 740 cm⁻¹", "motion": "It's mostly a motion of other atoms, with under a tenth of its kinetic energy on C#1.", "shares_of_its_kinetic_energy": {"C#3": 0.17, "C#4": 0.16, "C#5": 0.1, "C#8": 0.07, "C#2": 0.05}, "moves_for_a_longest_of_1": {"C#1": "0.19 -0.11 0.18", "C#2": "-0.13 -0.19 -0.51", "C#3": "-0.20 0.71 0.68", "C#4": "0.84 -0.45 -0.13", "C#5": "-0.69 -0.08 -0.30", "C#7": "0.00 -0.01 -0.13", "C#8": "0.29 -0.55 0.01", "C#9": "0.00 -0.15 -0.07"}, "changes_of_bonds_with_those_moves": {"C#1–C#3": 0.54, "C#1–C#4": -0.29, "C#1–C#5": 0.1}, "by_method_with_96_sites_and_one_k_point_cm⁻¹": {"r²SCAN": 713, "HSE06": 718, "PBEsol": 700, "RPBE": 706}, "methods'_range_as_%_of_their_mean": 2.5}, {"r²SCAN_wavenumber_cm⁻¹": 707, "degeneracy": 1, "lies": "in the gap between the host's phonon bands, from 627 to 740 cm⁻¹", "motion": "It's mostly a motion of other atoms, with under a tenth of its kinetic energy on C#1.", "shares_of_its_kinetic_energy": {"C#3": 0.44, "C#5": 0.09, "C#4": 0.06, "C#1": 0.05}, "moves_for_a_longest_of_1": {"C#1": "0.32 -0.10 0.05", "C#2": "-0.17 0.01 0.02", "C#3": "-0.73 0.47 -0.50", "C#4": "0.19 -0.06 0.32", "C#5": "0.35 -0.28 0.09", "C#7": "-0.02 -0.02 0.05", "C#8": "-0.03 0.14 0.04"}, "changes_of_bonds_with_those_moves": {"C#1–C#2": -0.31, "C#1–C#3": 1.31, "C#1–C#4": 0.27, "C#1–C#5": 0.16}, "isotopes_in_r²SCAN": [{"change": "¹³C in place of ¹²C at C#1", "wavenumber_cm⁻¹": 706, "shift_cm⁻¹": -1.4}, {"change": "¹³C in place of ¹²C at C#3", "wavenumber_cm⁻¹": 697, "shift_cm⁻¹": -10.0}], "by_method_with_96_sites_and_one_k_point_cm⁻¹": {"r²SCAN": 705, "RPBE": 716}, "methods'_range_as_%_of_their_mean": 1.5}, {"r²SCAN_wavenumber_cm⁻¹": 693, "degeneracy": 1, "lies": "in the gap between the host's phonon bands, from 627 to 740 cm⁻¹", "shares_of_its_kinetic_energy": {"C#4": 0.15, "C#5": 0.15, "C#2": 0.13, "C#1": 0.11, "C#9": 0.1, "C#3": 0.04, "C#10": 0.03, "Ti#6": 0.03}, "moves_for_a_longest_of_1": {"C#1": "-0.10 0.60 -0.61", "C#2": "0.53 -0.56 0.50", "C#3": "0.48 0.14 -0.16", "C#4": "-0.14 0.17 0.97", "C#5": "-0.13 -0.59 -0.77", "Ti#6": "-0.07 0.18 0.03", "C#7": "-0.01 -0.02 -0.32", "C#8": "0.03 -0.20 0.10", "C#9": "-0.06 -0.78 -0.22", "C#10": "-0.35 -0.15 0.15"}, "changes_of_bonds_with_those_moves": {"C#1–C#2": -0.49, "C#1–C#3": -0.84, "C#1–C#4": 1.58, "C#1–C#5": 1.18}, "isotopes_in_r²SCAN": [{"change": "¹³C in place of ¹²C at C#1", "no_value": "It then mixes with other modes, or no longer counts as local."}], "note": "In a cell of 96 sites with one k-point it changed its shape, or by over 6%, so its value is less sure, and the methods aren't compared on it."}, {"r²SCAN_wavenumber_cm⁻¹": 684, "degeneracy": 1, "lies": "in the gap between the host's phonon bands, from 627 to 740 cm⁻¹", "motion": "It's mostly a motion of other atoms, with under a tenth of its kinetic energy on C#1.", "shares_of_its_kinetic_energy": {"C#2": 0.18, "C#4": 0.16, "C#7": 0.14, "C#10": 0.12, "C#3": 0.08, "Ti#6": 0.04, "C#5": 0.03}, "moves_for_a_longest_of_1": {"C#1": "-0.18 0.07 -0.10", "C#2": "-0.65 0.41 -0.63", "C#3": "0.14 -0.49 0.42", "C#4": "0.36 0.03 0.90", "C#5": "0.11 -0.37 0.02", "Ti#6": "0.20 -0.06 -0.10", "C#7": "-0.06 -0.02 0.89", "C#8": "0.06 0.04 -0.01", "C#9": "0.00 0.27 0.09", "C#10": "-0.63 -0.39 0.33"}, "changes_of_bonds_with_those_moves": {"C#1–C#3": -0.7, "C#1–C#4": 1.01, "C#1–C#5": 0.39}}, {"r²SCAN_wavenumber_cm⁻¹": 666, "degeneracy": 1, "lies": "in the gap between the host's phonon bands, from 627 to 740 cm⁻¹", "shares_of_its_kinetic_energy": {"C#5": 0.35, "C#4": 0.22, "C#1": 0.12, "C#7": 0.07}, "moves_for_a_longest_of_1": {"C#1": "-0.06 0.40 0.41", "C#2": "0.02 -0.01 0.14", "C#3": "0.03 0.06 0.08", "C#4": "-0.13 0.13 -0.77", "C#5": "0.11 -0.96 -0.26", "Ti#6": "0.00 -0.02 -0.06", "C#7": "0.00 -0.04 0.44", "C#8": "0.12 -0.01 0.06", "C#9": "0.00 0.13 0.03", "C#10": "-0.06 -0.03 0.02"}, "changes_of_bonds_with_those_moves": {"C#1–C#3": -0.13, "C#1–C#4": -1.18, "C#1–C#5": 1.51}, "isotopes_in_r²SCAN": [{"change": "¹³C in place of ¹²C at C#1", "wavenumber_cm⁻¹": 663, "shift_cm⁻¹": -3.0}]}], "light_atoms_in_r²SCAN": [{"atom": "C#1", "neighbours_Å": {"C#2": 1.603, "C#3": 1.662, "C#4": 1.69, "C#5": 1.697}, "principal_axes": [{"axis": "-0.87 -0.36 0.32", "force_constant_eV/Å²": 24.2, "own_wavenumber_cm⁻¹": 740, "quartiles_cm⁻¹": [620, 760, 900]}, {"axis": "0.29 0.13 0.95", "force_constant_eV/Å²": 20.4, "own_wavenumber_cm⁻¹": 680, "quartiles_cm⁻¹": [590, 620, 800]}, {"axis": "-0.39 0.92 -0.01", "force_constant_eV/Å²": 19.7, "own_wavenumber_cm⁻¹": 669, "quartiles_cm⁻¹": [580, 610, 780]}]}], "bonds_by_method_with_96_sites_and_one_k_point_Å": {"mean from C#1 to C#2 and C#3": {"r²SCAN": 1.63, "HSE06": 1.62, "PBEsol": 1.62, "RPBE": 1.625}}, "host_crystal": {"primitive_cell_Å": ["3.0779 0.0000 0.0000", "-1.5390 2.6655 0.0000", "0.0000 0.0000 10.0772"], "supercell_matrices": {"160 sites": [[0, 4, 0], [2, -1, -1], [-5, -2, 0]], "96 sites": [[4, 2, 0], [-2, 2, 0], [1, 2, 1]]}}, "run_times": ["r²SCAN relaxation, force constants and local modes, in VASP, in the small cell (96 atoms): 11,843 s on 16 vCPUs (AMD EPYC).", "r²SCAN relaxation, force constants and local modes, in VASP, in the main cell (160 atoms): 30,133 s on 16 vCPUs (AMD EPYC).", "r²SCAN relaxation and displacements, in VASP, in the small cell (96 atoms): 952 s on 16 vCPUs (AMD EPYC).", "HSE06 relaxation and displacements, in VASP, in the small cell (96 atoms): 5,866 s on 32 vCPUs (AMD EPYC).", "PBEsol relaxation and displacements, in VASP, in the small cell (96 atoms): 648 s on 16 vCPUs (Intel Xeon).", "RPBE relaxation and displacements, in VASP, in the small cell (96 atoms): 964 s on 16 vCPUs (AMD EPYC).", "r²SCAN single point at another spin, in VASP, in the small cell (96 atoms): 136 s on 16 vCPUs (AMD EPYC)."]}